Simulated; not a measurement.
{"material": "I4₁/a SrZnF₄(001) on P-4m2 AlInP₂(001) [zincblende (100)]", "family": "junctions of semiconductors and insulators", "design": {"substrate": "AlInP2", "film": "SrZnF4", "fit": 1}, "method": "One abrupt interface between two stoichiometric slabs in vacuum, at 0 K, with the film strained to the substrate. Indices are on the axes of each space group's standard setting. Each crystal was relaxed beforehand in r²SCAN+rVV10 in VASP. The learned potential PET-MAD ranked its faces and endings, and with D3 chose the arrangement, and but for magnetic metals and some other magnets set the film's thinning and inner displacements and each slab's far face, which DFT holds as they are. r²SCAN+rVV10 in our DFT code (PAW, 480 eV, dipole correction) relaxed up to 6 Å on each side of the interface, and the same atoms of each slab alone, for up to three pairs of endings. The values are those of the pair with the highest work of separation less the cost of its two cuts, which is the potential's less what the bare slabs gain in DFT. Band edges are those of the unstrained bulk crystals in HSE06, plus any spin–orbit shift from r²SCAN in VASP, lined up by the atoms' potentials in each slab's middle, and followed to the interface along any field there.", "check_against_measurements": {"summary": "The valence offsets were compared with published measurements on 103 pairs, whatever face was measured, and the conduction offsets on 40, many of them derived from measured gaps. They were 0.91 and 0.93 eV off (root mean square). Half of the valence offsets were within 0.38 eV, but 19 missed by over 1 eV, and the worst by 3.9 eV. Sorted afterwards, those with a face that is said to be made neutral by a partly filled plane, or with a warning of a field, did no better than predicting no change, and those with a gap of over 6 eV were about 1.2 eV off. The work and the dipole are unchecked. About a fifth of the library was added after this comparison: most of its magnets, ordered alloys and semimetals, every crystal of over 24 atoms, and those with Pr, Nd or a noble gas.", "properties": {"valence offset": {"bar": "missed, with a mean error in a change of 0.92 eV, against a bar of 0.35 and 1.76 for predicting no change", "least_change_taken_as_resolved": "0.95 eV"}, "conduction offset": {"bar": "missed, with a mean error in a change of 0.70 eV, against a bar of 0.35 and 1.42 for predicting no change", "least_change_taken_as_resolved": "0.95 eV"}}}, "warnings": ["Under this face, AlInP₂'s ordered cell has planes with unlike shares of In and Al, where a random alloy's are alike. So its bare levels and the values belong to this ordering and ending, and needn't be the alloy's.", "AlInP₂ is a small ordered cell, which stands for a crystal whose mixed atoms are usually disordered. Its gap and band edges may differ from a random one's by a few tenths of an eV.", "Nothing tests how far the two crystals would react in time, or whether this interface could be grown. Other faces, endings or oxygen contents can give very different values."], "caution": "Some of these results are doubtful; see the notes after them.", "substrate": {"formula": "AlInP2", "space_group": "P-4m2", "lattice_lengths_A": [4.0, 4.0, 5.688], "face": "(001)", "cells_in_the_ending": 2, "outer_planes_before_relaxing": "In, P₂ at 1.5 Å, Al₂ at 2.8 Å", "on_the_relaxed_bare_face": "each element's outermost atom lies at a depth of 0.0 Å for In, 0.3 Å for P and 1.7 Å for Al", "hse06_gap_eV": 2.19, "r2scan_rvv10_gap_without_spin_orbit_coupling_eV": 1.84, "spin_orbit_coupling_included": true, "bare_ionisation_energy_eV": 5.24, "bare_electron_affinity_eV": 3.06}, "film": {"formula": "SrZnF4", "space_group": "I4_1/a", "lattice_lengths_A": [5.427, 5.427, 11.55], "face": "(001)", "cells_in_the_ending": 1, "outer_planes_before_relaxing": "F₂, SrZn at 1.0 Å, F₂ at 2.0 Å, F₂ at 2.9 Å", "on_the_relaxed_bare_face": "each element's outermost atom lies at a depth of 0.0 Å for F, 0.8 Å for Zn and 0.9 Å for Sr", "note": "The lattice lengths are the unstrained crystal's, and the bare levels the strained film's.", "hse06_gap_eV": 7.66, "r2scan_rvv10_gap_without_spin_orbit_coupling_eV": 5.89, "spin_orbit_coupling_included": true, "bare_ionisation_energy_eV": 9.74, "bare_electron_affinity_eV": 2.09}, "fit": "1 cell of SrZnF₄(001) on 2 of AlInP₂(001), with [010] along [110], in 32.0 Å² and 74 atoms; the film is strained by +4.2% and +4.2% in the plane and −4.0% along its normal", "values": {"valence_offset_eV": -5.86, "conduction_offset_eV": -0.39, "work_of_separation_J_per_m2": 0.91, "shortest_distance_across_A": 2.26, "interface_dipole_eV": -1.36, "alignment": "staggered (type II), with the lower conduction edge in SrZnF₄ and the higher valence edge in AlInP₂"}, "standard_errors": {}, "definitions": {"valence_offset_eV": "The film's valence edge less the substrate's.", "conduction_offset_eV": "The film's conduction edge less the substrate's.", "work_of_separation_J_per_m2": "The energy to part the interface into two relaxed slabs, with the film still strained.", "shortest_distance_across_A": "The shortest distance between an atom of the substrate and one of the film.", "interface_dipole_eV": "How far joining raises the film's levels against the substrate's, from where a common vacuum level puts them."}, "search": ["the learned potential PET-MAD, with D3's dispersion, relaxed 32 placings, and has a work of separation of 1.05 J/m² for this one", "AlInP₂(001) is made neutral by a partly filled outer plane, and ends, before relaxing and in 2 cells of its face, in In, P₂ at 1.5 Å, Al₂ at 2.8 Å", "SrZnF₄ ends, before relaxing and in one cell of its face, in F₂, SrZn at 1.0 Å, F₂ at 2.0 Å, F₂ at 2.9 Å", "AlInP₂'s indices are on its ordered cell's axes, and its (001) is the (100) face of its parent zincblende"], "other_endings": [], "bonding": "shortest distance across 2.26 Å (F–In, the film's atom first); contacts within 1.17 times their covalent radii and 0.7 Å of both atoms' shortest: F–In 6.3 per nm² at 2.26 Å, Sr–P 6.3 per nm² at 3.16 Å", "structure": {"cell_A": [[4.0, 4.0, 0.0], [-4.0, 4.0, 0.0], [0.0, 0.0, 53.76]], "symbols": "In P P Al Al P P In In P P Al Al P P In In P P Al Al P P In In P P Al Al P P In F F Sr Zn F F F F Sr Zn F F F F Sr Zn F F F F Sr Zn F F F F Sr Zn F F F F Sr Zn F F F F Sr Zn F F", "substrate_atoms": 32, "positions_from_the_learned_potential_A": [[-0.0, 0.01, 6.51], [-0.0, 5.65, 6.81], [-0.0, 2.36, 6.81], [2.0, 2.0, 8.17], [2.0, 6.0, 8.17], [2.02, 4.0, 9.49], [-2.02, 4.0, 9.49], [0.0, 0.0, 11.04], [0.0, 4.0, 11.04], [-0.0, 6.0, 12.59], [0.0, 2.0, 12.59], [2.0, 2.0, 13.88], [2.0, 6.0, 13.88], [2.0, 4.0, 15.17], [-2.0, 4.0, 15.17], [0.0, 0.0, 16.72], [0.0, 4.0, 16.72], [-0.0, 6.0, 18.27], [0.0, 2.0, 18.27], [2.0, 2.0, 19.57], [2.0, 6.0, 19.57], [2.0, 4.0, 20.86], [-2.0, 4.0, 20.86], [4.0, 4.0, 22.46], [-0.0, 4.0, 22.41], [-0.0, 5.96, 23.96], [0.0, 2.04, 23.96], [-2.0, 6.0, 25.29], [2.0, 6.0, 25.28], [2.31, 4.0, 26.59], [-2.32, 3.99, 26.59], [-0.0, 3.99, 27.28], [2.27, 3.86, 47.25], [-2.29, 4.17, 47.25], [-0.01, 4.02, 46.37], [-0.01, 0.02, 46.47], [0.33, 6.31, 45.54], [-0.35, 1.73, 45.54], [1.58, 3.69, 44.49], [-1.6, 4.35, 44.49], [-2.01, 2.02, 43.63], [1.99, 2.02, 43.6], [-0.33, 6.4, 42.7], [0.31, 1.65, 42.7], [-1.68, 3.69, 41.77], [1.66, 4.35, 41.77], [-0.01, 0.02, 40.83], [-0.01, 4.02, 40.83], [0.32, 2.35, 39.89], [-0.34, 5.69, 39.89], [-2.34, 3.69, 39.0], [2.32, 4.35, 39.0], [1.99, 2.02, 38.06], [-2.01, 2.02, 38.06], [-0.34, 2.35, 37.12], [0.32, 5.7, 37.11], [2.32, 3.69, 36.23], [-2.34, 4.35, 36.23], [-0.01, 4.02, 35.28], [-0.01, 0.02, 35.29], [0.32, 6.35, 34.35], [-0.34, 1.69, 34.35], [1.71, 3.7, 33.44], [-1.72, 4.34, 33.43], [-2.01, 2.02, 32.54], [2.0, 2.03, 32.55], [-0.32, 5.87, 31.54], [0.31, 2.17, 31.56], [-1.95, 3.73, 30.67], [1.94, 4.29, 30.68], [3.99, 3.99, 29.33], [-0.0, 4.01, 30.43], [0.06, 2.56, 28.96], [-0.07, 5.43, 28.96]], "relaxed_positions_A": [[-0.0, 0.01, 6.51], [-0.0, 5.65, 6.81], [-0.0, 2.36, 6.81], [2.0, 2.0, 8.17], [2.0, 6.0, 8.17], [2.02, 4.0, 9.49], [-2.02, 4.0, 9.49], [0.0, 0.0, 11.04], [0.0, 4.0, 11.04], [0.0, 6.0, 12.59], [0.0, 2.0, 12.59], [2.0, 2.0, 13.88], [2.0, 6.0, 13.88], [2.0, 4.0, 15.17], [-2.0, 4.0, 15.17], [0.0, 0.0, 16.72], [0.0, 4.0, 16.72], [0.0, 6.0, 18.27], [0.0, 2.0, 18.27], [2.0, 2.0, 19.57], [2.0, 6.0, 19.57], [2.0, 4.0, 20.86], [-2.0, 4.0, 20.86], [4.0, 4.0, 22.43], [-0.0, 4.0, 22.39], [-0.0, 5.97, 23.96], [-0.0, 2.03, 23.96], [-2.0, 6.0, 25.27], [2.0, 6.0, 25.26], [2.31, 4.0, 26.59], [-2.31, 4.0, 26.6], [-0.0, 4.0, 27.26], [2.28, 3.85, 47.24], [-2.28, 4.17, 47.25], [-0.0, 4.01, 46.36], [-0.0, 0.01, 46.46], [0.34, 6.31, 45.54], [-0.34, 1.72, 45.54], [1.59, 3.68, 44.49], [-1.6, 4.35, 44.49], [-2.01, 2.01, 43.63], [1.99, 2.02, 43.59], [-0.33, 6.39, 42.7], [0.32, 1.64, 42.7], [-1.68, 3.69, 41.77], [1.66, 4.34, 41.77], [-0.0, 0.02, 40.82], [-0.01, 4.02, 40.83], [0.32, 2.35, 39.89], [-0.33, 5.68, 39.89], [-2.33, 3.68, 38.99], [2.32, 4.35, 38.99], [2.0, 2.02, 38.05], [-2.01, 2.02, 38.05], [-0.34, 2.34, 37.11], [0.32, 5.69, 37.11], [2.32, 3.69, 36.22], [-2.34, 4.34, 36.22], [-0.0, 4.02, 35.28], [-0.01, 0.02, 35.28], [0.32, 6.35, 34.34], [-0.33, 1.69, 34.34], [1.74, 3.69, 33.49], [-1.75, 4.35, 33.48], [-2.0, 2.02, 32.52], [2.0, 2.02, 32.54], [-0.31, 5.83, 31.6], [0.3, 2.21, 31.61], [-1.96, 3.75, 30.72], [1.96, 4.27, 30.72], [4.0, 4.0, 29.26], [-0.0, 4.01, 30.4], [0.05, 2.56, 29.0], [-0.05, 5.45, 29.0]], "largest_force_eV_per_A": 0.039}, "notes_on_the_results": {"known_limit": "Our DFT code often warns that a k-mesh, which is shifted off Γ, lacks the crystal's symmetry. For 107 bulk crystals with that warning, the HSE06 gaps were within 0.1 eV of VASP's. Its effect on the slabs is untested. ", "warnings": ["AlInP₂'s bare levels, and so the dipole, are those of its partly filled plane, and may be far from a real surface's. So may the line-up, where the crystals hardly bond.", "In the slab of SrZnF₄, the elements' potentials have shifted from the bulk's by amounts that differ by 0.34 eV, and their mean places its edges."]}, "run_times": ["structure search with the learned potential PET-MAD and D3 (74 atoms): 214 s on 16 vCPUs (AMD EPYC).", "r²SCAN+rVV10 potentials and edges of a bulk crystal in our DFT code, 2 runs (4 to 12 atoms): 5 to 11 s each on 16 vCPUs (AMD EPYC, Intel Xeon).", "HSE06 band edges of a bulk crystal in our DFT code, 2 runs (4 to 12 atoms): 7 to 19 s each on 16 vCPUs (AMD EPYC).", "r²SCAN+rVV10 relaxation of a slab in our DFT code, 3 runs (32 to 74 atoms): 25 to 319 s each on 16 vCPUs (AMD EPYC, Intel Xeon).", "r²SCAN+rVV10 single point of a slab in our DFT code, 3 runs (32 to 74 atoms): 12 to 41 s each on 16 vCPUs (AMD EPYC)."]}